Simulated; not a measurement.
{"material": "I-42m Cu₂CdSnTe₄(101) on P4₂/nmc ZrO₂(101)", "family": "junctions of semiconductors and insulators", "design": {"substrate": "ZrO2 P4_2/nmc", "film": "Cu2CdSnTe4", "fit": 1}, "method": "One abrupt interface between two stoichiometric slabs in vacuum, at 0 K, with the film strained to the substrate. Indices are on the axes of each space group's standard setting. Each crystal was relaxed beforehand in r²SCAN+rVV10 in VASP. The learned potential PET-MAD ranked its faces and endings, and with D3 chose the arrangement, and but for magnetic metals and some other magnets set the film's thinning and inner displacements and each slab's far face, which DFT holds as they are. r²SCAN+rVV10 in our DFT code (PAW, 480 eV, dipole correction) relaxed up to 6 Å on each side of the interface, and the same atoms of each slab alone, for up to three pairs of endings. The values are those of the pair with the highest work of separation less the cost of its two cuts, which is the potential's less what the bare slabs gain in DFT. Band edges are those of the unstrained bulk crystals in HSE06, plus any spin–orbit shift from r²SCAN in VASP, lined up by the atoms' potentials in each slab's middle, and followed to the interface along any field there.", "check_against_measurements": {"summary": "The valence offsets were compared with published measurements on 103 pairs, whatever face was measured, and the conduction offsets on 40, many of them derived from measured gaps. They were 0.91 and 0.93 eV off (root mean square). Half of the valence offsets were within 0.38 eV, but 19 missed by over 1 eV, and the worst by 3.9 eV. Sorted afterwards, those with a face that is said to be made neutral by a partly filled plane, or with a warning of a field, did no better than predicting no change, and those with a gap of over 6 eV were about 1.2 eV off. The work and the dipole are unchecked. About a fifth of the library was added after this comparison: most of its magnets, ordered alloys and semimetals, every crystal of over 24 atoms, and those with Pr, Nd or a noble gas.", "properties": {"valence offset": {"bar": "missed, with a mean error in a change of 0.92 eV, against a bar of 0.35 and 1.76 for predicting no change", "least_change_taken_as_resolved": "0.95 eV"}, "conduction offset": {"bar": "missed, with a mean error in a change of 0.70 eV, against a bar of 0.35 and 1.42 for predicting no change", "least_change_taken_as_resolved": "0.95 eV"}}}, "known_limit": "Our DFT code often warns that a k-mesh, which is shifted off Γ, lacks the crystal's symmetry. For 107 bulk crystals with that warning, the HSE06 gaps were within 0.1 eV of VASP's. Its effect on the slabs is untested.", "warnings": ["Spin–orbit coupling may close or invert Cu₂CdSnTe₄'s gap, which these edges don't allow for, so they may be out by a few tenths of an eV.", "Nothing tests how far the two crystals would react in time, or whether this interface could be grown. Other faces, endings or oxygen contents can give very different values."], "caution": "Some of these results are doubtful; see the notes after them.", "substrate": {"formula": "ZrO2", "space_group": "P4_2/nmc", "lattice_lengths_A": [3.596, 3.596, 5.201], "face": "(101)", "cells_in_the_ending": 1, "outer_planes_before_relaxing": "O₂, Zr₂ at 0.9 Å, O₂ at 1.6 Å, O₂ at 3.1 Å", "on_the_relaxed_bare_face": "each element's outermost atom lies at a depth of 0.0 Å for O and 0.8 Å for Zr", "hse06_gap_eV": 5.69, "r2scan_rvv10_gap_without_spin_orbit_coupling_eV": 4.58, "spin_orbit_coupling_included": true, "bare_ionisation_energy_eV": 8.26, "bare_electron_affinity_eV": 2.57}, "film": {"formula": "Cu2CdSnTe4", "space_group": "I-42m", "lattice_lengths_A": [6.214, 6.214, 12.35], "face": "(101)", "cells_in_the_ending": 1, "outer_planes_before_relaxing": "Te, Sn at 0.6 Å, Te at 1.2 Å, Cu at 2.0 Å", "on_the_relaxed_bare_face": "each element's outermost atom lies at a depth of 0.0 Å for Te, 1.1 Å for Sn, 1.9 Å for Cu and 3.2 Å for Cd", "note": "The lattice lengths are the unstrained crystal's, and the bare levels the strained film's.", "hse06_gap_eV": 0.51, "r2scan_rvv10_gap_without_spin_orbit_coupling_eV": 0.17, "spin_orbit_coupling_included": true, "bare_ionisation_energy_eV": 5.2, "bare_electron_affinity_eV": 4.69}, "fit": "2 cells of Cu₂CdSnTe₄(101) on 4 of ZrO₂(101), with [010] along [10-1], in 90.9 Å² and 232 atoms; the film is strained by +4.0% and +1.8% in the plane and −2.6% along its normal", "values": {"valence_offset_eV": 4.0, "conduction_offset_eV": -1.18, "work_of_separation_J_per_m2": 0.66, "shortest_distance_across_A": 1.97, "interface_dipole_eV": 0.94, "alignment": "straddling (type I), with the lower conduction edge in Cu₂CdSnTe₄ and the higher valence edge in Cu₂CdSnTe₄"}, "standard_errors": {}, "definitions": {"valence_offset_eV": "The film's valence edge less the substrate's.", "conduction_offset_eV": "The film's conduction edge less the substrate's.", "work_of_separation_J_per_m2": "The energy to part the interface into two relaxed slabs, with the film still strained.", "shortest_distance_across_A": "The shortest distance between an atom of the substrate and one of the film.", "interface_dipole_eV": "How far joining raises the film's levels against the substrate's, from where a common vacuum level puts them."}, "search": ["the learned potential PET-MAD, with D3's dispersion, relaxed 32 placings of 2 pairs of endings, and has a work of separation of 0.71 J/m² for this one", "ZrO₂ ends, before relaxing and in one cell of its face, in O₂, Zr₂ at 0.9 Å, O₂ at 1.6 Å, O₂ at 3.1 Å", "Cu₂CdSnTe₄ ends, before relaxing and in one cell of its face, in Te, Sn at 0.6 Å, Te at 1.2 Å, Cu at 2.0 Å"], "other_endings": ["in the same DFT with Cu₂CdSnTe₄ ending in Cu, Te at 0.8 Å, Cd at 1.4 Å, Te at 2.0 Å, which ranks 0.20 J/m² behind: valence offset +3.53 eV, conduction offset −1.65 eV, dipole +0.45 eV and work of separation 0.46 J/m², with a bare ionisation energy of 5.19 eV for Cu₂CdSnTe₄ and Cu–O nearest across (its joined cell's furthest atom, of Cu, moved 0.78 Å; less sure, for a rearranged bare slab)"], "bonding": "shortest distance across 1.97 Å (Sn–O, the film's atom first); contacts within 1.17 times their covalent radii and 0.7 Å of both atoms' shortest: Sn–O 2.2 per nm² at 1.97–2.14 Å, Te–Zr 3.3 per nm² at 3.03–3.63 Å", "structure": {"cell_A": [[0.0, 6.323, 0.0], [-14.383, 0.0, 0.0], [0.0, 0.0, 56.0]], "symbols": "O O Zr Zr O O O O Zr Zr O O O O Zr Zr O O O O Zr Zr O O O O Zr Zr O O O O Zr Zr O O O O Zr Zr O O O O Zr Zr O O O O Zr Zr O O O O Zr Zr O O O O Zr Zr O O O O Zr Zr O O O O Zr Zr O O O O Zr Zr O O O O Zr Zr O O O O Zr Zr O O O O Zr Zr O O O O Zr Zr O O O O Zr Zr O O O O Zr Zr O O O O Zr Zr O O O O Zr Zr O O O O Zr Zr O O O O Zr Zr O O O O Zr Zr O O O O Zr Zr O O O O Zr Zr O O O O Zr Zr O O Cu Te Cd Te Cu Te Sn Te Cu Te Cd Te Cu Te Sn Te Cu Te Cd Te Cu Te Sn Te Cu Te Cd Te Cu Te Sn Te Cu Te Cd Te Cu Te Sn Te Cu Te Cd Te Cu Te Sn Te Cu Te Cd Te Cu Te Sn Te Cu Te Cd Te Cu Te Sn Te", "substrate_atoms": 168, "positions_from_the_learned_potential_A": [[-9.01, 5.76, 7.15], [-10.79, 2.26, 7.37], [-10.77, 4.58, 8.1], [-8.99, 1.31, 7.98], [-8.98, 3.7, 8.67], [-10.8, 0.11, 8.93], [-8.99, 1.54, 10.07], [-10.78, 4.3, 10.33], [-10.79, 0.29, 10.98], [-8.99, 3.41, 10.93], [-8.99, 5.74, 11.55], [-10.79, 2.17, 11.83], [-8.99, 3.61, 13.02], [-10.79, 0.02, 13.31], [-10.79, 2.33, 13.9], [-8.99, 5.49, 13.9], [-8.99, 1.47, 14.5], [-10.79, 4.21, 14.79], [-8.99, 5.66, 15.97], [-10.79, 2.07, 16.27], [-10.79, 4.37, 16.86], [-8.99, 1.21, 16.86], [-8.99, 3.52, 17.45], [-10.79, 6.25, 17.75], [-8.99, 1.38, 18.93], [-10.79, 4.11, 19.23], [-10.79, 0.09, 19.82], [-8.99, 3.26, 19.82], [-8.99, 5.56, 20.41], [-10.79, 1.97, 20.71], [-8.99, 3.38, 21.89], [-10.76, 6.18, 22.27], [-10.81, 2.07, 22.74], [-9.0, 5.23, 22.82], [-8.93, 1.33, 23.54], [-10.75, 3.91, 23.67], [-9.14, 5.44, 24.99], [-10.76, 1.77, 25.37], [-10.81, 3.9, 25.71], [-8.72, 1.12, 25.64], [-8.87, 3.15, 26.31], [-12.43, 1.01, 27.7], [-5.41, 5.76, 7.15], [-7.19, 2.26, 7.37], [-7.17, 4.58, 8.1], [-5.4, 1.31, 7.98], [-5.39, 3.7, 8.67], [-7.2, 0.11, 8.93], [-5.4, 1.54, 10.07], [-7.19, 4.3, 10.33], [-7.19, 0.29, 10.98], [-5.39, 3.41, 10.93], [-5.39, 5.74, 11.55], [-7.19, 2.17, 11.83], [-5.39, 3.61, 13.02], [-7.19, 0.02, 13.31], [-7.19, 2.33, 13.9], [-5.39, 5.49, 13.9], [-5.39, 1.47, 14.5], [-7.19, 4.21, 14.79], [-5.39, 5.66, 15.97], [-7.19, 2.07, 16.27], [-7.19, 4.37, 16.86], [-5.39, 1.21, 16.86], [-5.39, 3.52, 17.45], [-7.19, 6.25, 17.75], [-5.39, 1.38, 18.93], [-7.19, 4.11, 19.23], [-7.19, 0.09, 19.82], [-5.39, 3.26, 19.82], [-5.39, 5.56, 20.41], [-7.19, 1.97, 20.71], [-5.48, 3.38, 21.92], [-7.23, 6.17, 22.22], [-7.16, 2.15, 22.76], [-5.36, 5.3, 22.64], [-5.36, 1.16, 23.36], [-7.37, 4.04, 23.67], [-5.44, 5.25, 24.72], [-6.94, 2.06, 25.11], [-7.24, 4.25, 25.7], [-5.33, 0.76, 25.56], [-5.38, 3.65, 26.84], [-7.12, 6.21, 26.42], [-1.82, 5.76, 7.15], [-3.59, 2.26, 7.37], [-3.58, 4.58, 8.1], [-1.8, 1.31, 7.98], [-1.79, 3.7, 8.67], [-3.6, 0.11, 8.93], [-1.8, 1.54, 10.07], [-3.59, 4.3, 10.33], [-3.59, 0.29, 10.98], [-1.8, 3.41, 10.93], [-1.8, 5.74, 11.55], [-3.6, 2.17, 11.83], [-1.8, 3.61, 13.02], [-3.6, 0.02, 13.31], [-3.6, 2.33, 13.9], [-1.8, 5.49, 13.9], [-1.8, 1.47, 14.5], [-3.6, 4.21, 14.79], [-1.8, 5.66, 15.97], [-3.6, 2.07, 16.27], [-3.6, 4.37, 16.86], [-1.8, 1.21, 16.86], [-1.8, 3.52, 17.45], [-3.6, 6.25, 17.75], [-1.8, 1.38, 18.93], [-3.6, 4.11, 19.23], [-3.6, 0.09, 19.82], [-1.8, 3.26, 19.82], [-1.8, 5.56, 20.41], [-3.6, 1.97, 20.71], [-1.72, 3.43, 21.9], [-3.59, 6.17, 22.11], [-3.59, 2.14, 22.76], [-1.79, 5.33, 22.72], [-1.85, 1.33, 23.39], [-3.6, 4.03, 23.53], [-2.03, 5.55, 24.74], [-3.73, 2.04, 25.15], [-3.57, 4.25, 25.61], [-1.85, 1.08, 25.69], [-1.81, 3.44, 26.24], [-3.78, 6.11, 26.51], [-12.61, 5.76, 7.15], [-14.38, 2.26, 7.37], [-14.36, 4.58, 8.1], [-12.59, 1.31, 7.98], [-12.58, 3.7, 8.67], [-0.01, 0.11, 8.93], [-12.59, 1.54, 10.07], [-14.38, 4.3, 10.33], [-14.38, 0.29, 10.98], [-12.58, 3.41, 10.93], [-12.58, 5.74, 11.55], [-0.0, 2.17, 11.83], [-12.59, 3.61, 13.02], [0.0, 0.02, 13.31], [0.0, 2.33, 13.9], [-12.59, 5.49, 13.9], [-12.59, 1.47, 14.5], [0.0, 4.21, 14.79], [-12.59, 5.66, 15.97], [0.0, 2.07, 16.27], [0.0, 4.37, 16.86], [-12.59, 1.21, 16.86], [-12.59, 3.52, 17.45], [0.0, 6.25, 17.75], [-12.59, 1.38, 18.93], [0.0, 4.11, 19.23], [0.0, 0.09, 19.82], [-12.59, 3.26, 19.82], [-12.59, 5.56, 20.41], [0.0, 1.97, 20.71], [-12.59, 3.45, 21.93], [-14.37, 6.23, 22.22], [-14.38, 2.2, 22.78], [-12.59, 5.35, 22.87], [-12.59, 1.31, 23.4], [-14.34, 4.17, 23.69], [-12.31, 5.53, 24.98], [-0.11, 2.0, 25.03], [-0.03, 4.29, 25.73], [-12.79, 1.11, 25.81], [-12.68, 3.33, 26.27], [-0.21, 6.2, 26.39], [-11.56, 3.05, 48.05], [-2.92, 4.44, 48.85], [-1.1, 5.83, 47.38], [-12.71, 5.0, 47.07], [-10.63, 0.27, 46.54], [-1.55, 1.75, 45.7], [-13.58, 3.23, 45.07], [-11.26, 1.72, 44.48], [-2.12, 0.08, 43.75], [-0.16, 4.86, 42.98], [-12.18, 0.06, 42.38], [-2.63, 1.69, 41.8], [-0.68, 3.24, 41.03], [-13.06, 1.74, 40.27], [-10.72, 3.24, 39.68], [-1.2, 4.88, 39.1], [-13.59, 0.08, 38.35], [-11.64, 4.86, 37.57], [-2.08, 3.22, 36.97], [-14.11, 1.69, 36.39], [-12.16, 3.24, 35.62], [-2.96, 4.9, 34.86], [-0.63, 0.08, 34.27], [-12.68, 4.88, 33.69], [-10.71, 0.1, 32.96], [-1.61, 1.64, 32.2], [-13.67, 3.21, 31.58], [-11.23, 1.82, 31.11], [-2.15, 6.23, 30.3], [-0.2, 4.77, 29.43], [-12.25, 6.28, 29.33], [-2.44, 1.85, 28.69], [-4.37, 6.21, 48.05], [-10.12, 1.28, 48.85], [-8.29, 2.67, 47.38], [-5.52, 1.84, 47.07], [-3.44, 3.44, 46.54], [-8.74, 4.91, 45.7], [-6.38, 0.06, 45.07], [-4.07, 4.88, 44.48], [-9.31, 3.24, 43.75], [-7.35, 1.7, 42.98], [-4.99, 3.22, 42.38], [-9.82, 4.85, 41.8], [-7.87, 0.08, 41.03], [-5.87, 4.9, 40.27], [-3.53, 0.08, 39.68], [-8.39, 1.72, 39.1], [-6.4, 3.24, 38.35], [-4.44, 1.7, 37.57], [-9.27, 0.06, 36.97], [-6.92, 4.85, 36.39], [-4.96, 0.08, 35.62], [-10.16, 1.74, 34.86], [-7.82, 3.24, 34.27], [-5.49, 1.72, 33.69], [-3.55, 3.29, 32.89], [-8.76, 4.88, 32.19], [-6.47, 0.15, 31.48], [-4.22, 4.82, 30.89], [-9.24, 3.31, 30.19], [-7.37, 1.75, 29.31], [-4.97, 3.05, 28.78], [-9.99, 5.04, 28.4]], "relaxed_positions_A": [[-9.01, 5.76, 7.15], [-10.79, 2.26, 7.37], [-10.77, 4.58, 8.1], [-8.99, 1.31, 7.98], [-8.98, 3.7, 8.67], [-10.8, 0.11, 8.93], [-8.99, 1.54, 10.07], [-10.78, 4.3, 10.33], [-10.79, 0.29, 10.98], [-8.99, 3.41, 10.93], [-8.99, 5.74, 11.55], [-10.79, 2.17, 11.83], [-8.99, 3.61, 13.02], [-10.79, 0.02, 13.31], [-10.79, 2.33, 13.9], [-8.99, 5.49, 13.9], [-8.99, 1.47, 14.5], [-10.79, 4.21, 14.79], [-8.99, 5.66, 15.97], [-10.79, 2.07, 16.27], [-10.79, 4.37, 16.86], [-8.99, 1.21, 16.86], [-8.99, 3.52, 17.45], [-10.79, 6.25, 17.75], [-8.99, 1.38, 18.93], [-10.79, 4.11, 19.23], [-10.79, 0.09, 19.82], [-8.99, 3.26, 19.82], [-8.99, 5.56, 20.41], [-10.79, 1.97, 20.71], [-8.98, 3.38, 21.89], [-10.76, 6.17, 22.25], [-10.8, 2.07, 22.77], [-9.0, 5.24, 22.85], [-8.92, 1.31, 23.52], [-10.76, 3.92, 23.66], [-9.16, 5.45, 24.96], [-10.76, 1.77, 25.32], [-10.8, 3.91, 25.71], [-8.73, 1.1, 25.67], [-8.87, 3.15, 26.27], [-12.47, 1.07, 27.71], [-5.41, 5.76, 7.15], [-7.19, 2.26, 7.37], [-7.17, 4.58, 8.1], [-5.4, 1.31, 7.98], [-5.39, 3.7, 8.67], [-7.2, 0.11, 8.93], [-5.4, 1.54, 10.07], [-7.19, 4.3, 10.33], [-7.19, 0.29, 10.98], [-5.39, 3.41, 10.93], [-5.39, 5.74, 11.55], [-7.19, 2.17, 11.83], [-5.39, 3.61, 13.02], [-7.19, 0.02, 13.31], [-7.19, 2.33, 13.9], [-5.39, 5.49, 13.9], [-5.39, 1.47, 14.5], [-7.19, 4.21, 14.79], [-5.39, 5.66, 15.97], [-7.19, 2.07, 16.27], [-7.19, 4.37, 16.86], [-5.39, 1.21, 16.86], [-5.39, 3.52, 17.45], [-7.19, 6.25, 17.75], [-5.39, 1.38, 18.93], [-7.19, 4.11, 19.23], [-7.19, 0.09, 19.82], [-5.39, 3.26, 19.82], [-5.39, 5.56, 20.41], [-7.19, 1.97, 20.71], [-5.47, 3.38, 21.9], [-7.23, 6.16, 22.18], [-7.17, 2.15, 22.77], [-5.38, 5.31, 22.66], [-5.37, 1.16, 23.34], [-7.33, 4.05, 23.67], [-5.4, 5.26, 24.72], [-6.96, 2.03, 25.1], [-7.2, 4.21, 25.72], [-5.32, 0.76, 25.59], [-5.38, 3.62, 26.79], [-7.11, 6.16, 26.4], [-1.82, 5.76, 7.15], [-3.59, 2.26, 7.37], [-3.58, 4.58, 8.1], [-1.8, 1.31, 7.98], [-1.79, 3.7, 8.67], [-3.6, 0.11, 8.93], [-1.8, 1.54, 10.07], [-3.59, 4.3, 10.33], [-3.59, 0.29, 10.98], [-1.8, 3.41, 10.93], [-1.8, 5.74, 11.55], [-3.6, 2.17, 11.83], [-1.8, 3.61, 13.02], [-3.6, 0.02, 13.31], [-3.6, 2.33, 13.9], [-1.8, 5.49, 13.9], [-1.8, 1.47, 14.5], [-3.6, 4.21, 14.79], [-1.8, 5.66, 15.97], [-3.6, 2.07, 16.27], [-3.6, 4.37, 16.86], [-1.8, 1.21, 16.86], [-1.8, 3.52, 17.45], [-3.6, 6.25, 17.75], [-1.8, 1.38, 18.93], [-3.6, 4.11, 19.23], [-3.6, 0.09, 19.82], [-1.8, 3.26, 19.82], [-1.8, 5.56, 20.41], [-3.6, 1.97, 20.71], [-1.72, 3.44, 21.89], [-3.6, 6.15, 22.1], [-3.59, 2.14, 22.78], [-1.78, 5.34, 22.74], [-1.84, 1.31, 23.34], [-3.58, 4.03, 23.53], [-2.01, 5.56, 24.76], [-3.72, 2.02, 25.12], [-3.57, 4.25, 25.61], [-1.85, 1.1, 25.74], [-1.8, 3.41, 26.19], [-3.77, 6.1, 26.51], [-12.61, 5.76, 7.15], [-14.38, 2.26, 7.37], [-14.36, 4.58, 8.1], [-12.59, 1.31, 7.98], [-12.58, 3.7, 8.67], [-0.01, 0.11, 8.93], [-12.59, 1.54, 10.07], [-14.38, 4.3, 10.33], [-14.38, 0.29, 10.98], [-12.58, 3.41, 10.93], [-12.58, 5.74, 11.55], [-0.0, 2.17, 11.83], [-12.59, 3.61, 13.02], [0.0, 0.02, 13.31], [0.0, 2.33, 13.9], [-12.59, 5.49, 13.9], [-12.59, 1.47, 14.5], [0.0, 4.21, 14.79], [-12.59, 5.66, 15.97], [0.0, 2.07, 16.27], [0.0, 4.37, 16.86], [-12.59, 1.21, 16.86], [-12.59, 3.52, 17.45], [0.0, 6.25, 17.75], [-12.59, 1.38, 18.93], [0.0, 4.11, 19.23], [0.0, 0.09, 19.82], [-12.59, 3.26, 19.82], [-12.59, 5.56, 20.41], [0.0, 1.97, 20.71], [-12.6, 3.45, 21.91], [-14.37, 6.21, 22.19], [-14.38, 2.22, 22.79], [-12.59, 5.35, 22.89], [-12.59, 1.29, 23.35], [-14.34, 4.18, 23.7], [-12.32, 5.54, 24.98], [-0.11, 1.98, 25.0], [-0.04, 4.31, 25.75], [-12.78, 1.13, 25.83], [-12.68, 3.33, 26.23], [-0.2, 6.21, 26.4], [-11.58, 3.02, 48.03], [-2.94, 4.41, 48.83], [-1.11, 5.8, 47.36], [-12.72, 4.97, 47.05], [-10.64, 0.25, 46.52], [-1.56, 1.72, 45.68], [-13.59, 3.2, 45.05], [-11.27, 1.69, 44.46], [-2.13, 0.05, 43.74], [-0.17, 4.83, 42.96], [-12.19, 0.03, 42.36], [-2.65, 1.66, 41.78], [-0.69, 3.21, 41.01], [-13.08, 1.71, 40.25], [-10.74, 3.22, 39.66], [-1.21, 4.86, 39.08], [-13.61, 0.05, 38.33], [-11.65, 4.83, 37.55], [-2.1, 3.19, 36.96], [-14.13, 1.66, 36.37], [-12.17, 3.21, 35.61], [-2.98, 4.87, 34.85], [-0.64, 0.05, 34.26], [-12.69, 4.86, 33.68], [-10.72, 0.07, 32.93], [-1.62, 1.6, 32.17], [-13.7, 3.18, 31.59], [-11.24, 1.81, 31.09], [-2.12, 6.16, 30.29], [-0.22, 4.67, 29.36], [-12.3, 6.28, 29.32], [-2.48, 1.81, 28.69], [-4.39, 6.18, 48.03], [-10.13, 1.25, 48.83], [-8.3, 2.64, 47.36], [-5.53, 1.81, 47.05], [-3.45, 3.41, 46.52], [-8.76, 4.88, 45.68], [-6.4, 0.04, 45.05], [-4.08, 4.85, 44.46], [-9.32, 3.21, 43.74], [-7.36, 1.67, 42.96], [-5.0, 3.19, 42.36], [-9.84, 4.82, 41.78], [-7.88, 0.05, 41.01], [-5.88, 4.87, 40.25], [-3.55, 0.05, 39.66], [-8.41, 1.69, 39.08], [-6.42, 3.21, 38.33], [-4.46, 1.67, 37.55], [-9.29, 0.03, 36.96], [-6.93, 4.82, 36.37], [-4.98, 0.05, 35.61], [-10.17, 1.71, 34.85], [-7.83, 3.22, 34.26], [-5.5, 1.69, 33.68], [-3.55, 3.26, 32.89], [-8.78, 4.85, 32.15], [-6.51, 0.15, 31.48], [-4.22, 4.83, 30.91], [-9.28, 3.3, 30.15], [-7.4, 1.74, 29.26], [-4.98, 3.07, 28.82], [-10.0, 5.12, 28.37]], "largest_force_eV_per_A": 0.04}, "notes_on_the_results": {"warnings": ["The joined cell has rearranged, moving an atom of O in ZrO₂ by 2.4 Å, and another search could end elsewhere.", "The crystals have begun to react or mix, and the values include that. These atoms have lost at least half of their shortest bonds to their own crystal, and are bonded to the other: 1 O of ZrO₂ (from Zr to Sn)."]}, "run_times": ["structure search with the learned potential PET-MAD and D3 (232 atoms): 666 s on 16 vCPUs (AMD EPYC).", "r²SCAN+rVV10 potentials and edges of a bulk crystal in our DFT code, 2 runs (6 to 8 atoms): 4 to 8 s each on 16 vCPUs (AMD EPYC).", "HSE06 band edges of a bulk crystal in our DFT code, 2 runs (6 to 8 atoms): 6 to 22 s each on 16 vCPUs (AMD EPYC, Intel Xeon).", "r²SCAN+rVV10 relaxation of a slab in our DFT code, 6 runs (64 to 232 atoms): 147 to 4,278 s each on 16 vCPUs (AMD EPYC, Intel Xeon).", "r²SCAN+rVV10 single point of a slab in our DFT code, 5 runs (64 to 232 atoms): 65 to 881 s each on 16 vCPUs (AMD EPYC, Intel Xeon)."]}